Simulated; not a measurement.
{"formula": "Cs3Ca2At2Br5", "space_group": "I4/mmm", "property": "Bader charges", "method": {"name": "r²SCAN+rVV10, with Bader's analysis of the density", "program": "our DFT code", "known_error": "In our tests on over 100 crystals, our DFT code's and VASP's mean charges of an element differed by 0.01 e in the median, and by about 0.3 e at most, in perchlorates, where our DFT code's match a calculation with all the electrons."}, "notes": ["A Bader charge is not an oxidation state: in a salt it's usually smaller, and in an alloy it also counts how the atoms share the space.", "Our own script averages the atoms' charges, and gives any maximum of the density on a bond between two like atoms of a non-metal or metalloid to those atoms.", "The values leave out spin–orbit coupling.", "The remaining notes are on the crystal's structure and ground state.", "Nearly all the compounds of At from which the hull is built are copies of like elements' compounds, so a missing competing phase is likelier than usual.", "Spin–orbit coupling, left out unless a result names it, is strong in At. In our r²SCAN tests it raised four astatides' formation energies by 0.2 eV per At atom, lowered KAtF₄'s by as much, and narrowed the astatides' gaps by up to 0.9 eV.", "The gap in r²SCAN+rVV10 is typically 20 to 30% too narrow, by our tests.", "With spin–orbit coupling a gap in r²SCAN+rVV10 is usually too narrow, so it needn't be nearer the real one than the gap without."], "values": {"mean_charges_e": {"Cs": 0.84, "Ca": 1.54, "At": -0.77, "Br": -0.81}, "mean_basin_volumes_Å3": {"Cs": 40.8, "Ca": 13.5, "At": 66.0, "Br": 40.7}}, "structure": {"cell": {"a": 5.669, "c": 30.47}, "sites": [["Cs", "2a", 0, 0, 0], ["Cs", "4e", 0, 0, 0.1741], ["Ca", "4e", 0, 0, 0.4064], ["At", "4e", 0, 0, 0.3018], ["Br", "2b", 0, 0, 0.5], ["Br", "8g", 0, 0.5, 0.0901]], "relaxed_in": "r²SCAN+rVV10", "starting_structure": "a guess, made by putting other elements into another crystal's structure, with its cell estimated from like compounds, by learned potentials and a fit to DFT's volumes"}, "ground_state": {"method": "r²SCAN+rVV10", "program": "our DFT code", "energy_above_hull_meV_per_atom": 0, "magnetic_order": "none"}, "run_times": {"this_property": ["Our DFT code, r²SCAN+rVV10 single point with Bader charges (12 atoms, 100 k-points): 51 s on 4 vCPUs (Intel Xeon)."]}}